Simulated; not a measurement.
{"material": "P6/mmm TiB₂(0001) on P4₂/nmc HfO₂(001)", "family": "metals on semiconductors and insulators", "design": {"substrate": "HfO2 P4_2/nmc", "film": "TiB2", "fit": 1}, "method": "One abrupt interface between two stoichiometric slabs in vacuum, at 0 K, with the film strained to the substrate. Indices are on the axes of each space group's standard setting. Each crystal was relaxed beforehand in r²SCAN+rVV10 in VASP. The learned potential PET-MAD ranked its faces and endings, and with D3 chose the arrangement, and but for magnetic metals and some other magnets set the film's thinning and inner displacements and each slab's far face, which DFT holds as they are. r²SCAN+rVV10 in our DFT code (PAW, 480 eV, dipole correction) relaxed up to 6 Å on each side of the interface, and the same atoms of each slab alone, for up to three pairs of endings. The values are those of the pair with the highest work of separation less the cost of its two cuts, which is the potential's less what the bare slabs gain in DFT. Band edges are those of the unstrained bulk crystals in HSE06, plus any spin–orbit shift from r²SCAN in VASP, lined up by the atoms' potentials in each slab's middle, and followed to the interface along any field there.", "check_against_measurements": {"summary": "The barriers were compared with published measurements on 249 pairs, whatever face was measured and with a pair's two barriers related by its measured gap, and were 0.45 eV off for electrons and 0.53 for holes (root mean square), with the largest misses on wide gaps. Their differences between two substrates under one metal beat predicting none, though for electrons only narrowly without the gaps of over 5 eV, but those between two metals on one substrate didn't: they were 0.44 eV off against 0.38, though 70% of those measured at 0.2 eV or more had the right sign. The works were compared with those of 62 pairs, mostly from liquid drops on ceramics or glass and then raised by 28% (the median by which the solid metals' calculated surface energies exceed their liquids' measured surface tensions), and were 0.76 J/m² too high on average, most of all on nitrides, SiC and diamond, and their differences were worse than predicting none (1.04 against 0.54 J/m²). The dipole is unchecked. Where two metals' barriers were calculated to differ by 0.65 eV or more, the measured difference was typically a third of that, so a ranking of metals is the calculation's, and may not hold in real contacts. The 25 electron barriers that were calculated at 0.6 eV or less, with 1.5 eV or more for holes, were 0.5 eV too low on average. About a fifth of the library was added after this comparison: most of its magnets, ordered alloys and semimetals, every crystal of over 24 atoms, and those with Pr, Nd or a noble gas. Eleven electron barriers with those metals, seven of them Cr's, were then 0.77 eV off, or 0.43 without Cr on BN, which was 2.2 eV too low. Three more were stopped unfinished.", "properties": {"electron barrier": {"bar": "missed, with an error in a change of substrate of 0.63 eV, against a bar of 0.40 and 1.31 for predicting no change", "least_change_taken_as_resolved": "0.65 eV"}, "hole barrier": {"bar": "missed, with an error in a change of substrate of 0.80 eV, against a bar of 0.40 and 1.71 for predicting no change", "least_change_taken_as_resolved": "0.8 eV"}}, "failed": {"a barrier's change between two metals on one substrate": "an error of 0.44 eV, against a bar of 0.40 and 0.38 for predicting no change", "work of separation": "an error in a change of 1.04 J/m², against a bar of 0.45 and 0.54 for predicting no change"}}, "known_limit": "Against measurements of liquid metals on crystals with a gap, this method's works of separation did worse than predicting no change. They are those of ideal, clean faces, and can be many times the measured ones, above all on diamond, SiC and nitrides.", "warnings": ["Nothing tests how far the two crystals would react in time, or whether this interface could be grown. Other faces, endings or oxygen contents can give very different values."], "caution": "Some of these results are doubtful; see the notes after them.", "substrate": {"formula": "HfO2", "space_group": "P4_2/nmc", "lattice_lengths_A": [3.564, 3.564, 5.152], "face": "(001)", "cells_in_the_ending": 1, "outer_planes_before_relaxing": "O, Hf at 1.0 Å, O at 2.1 Å, O at 2.6 Å", "on_the_relaxed_bare_face": "each element's outermost atom lies at a depth of 0.0 Å for O and 0.9 Å for Hf", "hse06_gap_eV": 6.3, "r2scan_rvv10_gap_without_spin_orbit_coupling_eV": 5.16, "spin_orbit_coupling_included": true, "bare_ionisation_energy_eV": 9.07, "bare_electron_affinity_eV": 2.77}, "film": {"formula": "TiB2", "space_group": "P6/mmm", "lattice_lengths_A": [3.026, 3.026, 3.219], "face": "(0001)", "cells_in_the_ending": 1, "outer_planes_before_relaxing": "Ti, B₂ at 1.6 Å", "on_the_relaxed_bare_face": "each element's outermost atom lies at a depth of 0.0 Å for Ti and 1.6 Å for B", "note": "The lattice lengths are the unstrained crystal's, and the bare levels the strained film's.", "bare_work_function_eV": 4.91}, "fit": "5 cells of TiB₂(0001) on 3 of HfO₂(001), with [1-100] along [110], in 38.1 Å² and 123 atoms; the film is strained by −0.1% and −3.8% in the plane and +0.6% along its normal", "values": {"electron_barrier_eV": 1.07, "hole_barrier_eV": 5.24, "work_of_separation_J_per_m2": 3.3, "shortest_distance_across_A": 2.06, "interface_dipole_eV": 1.07}, "standard_errors": {}, "definitions": {"electron_barrier_eV": "The substrate's conduction edge less the Fermi level.", "hole_barrier_eV": "The Fermi level less the substrate's valence edge.", "work_of_separation_J_per_m2": "The energy to part the interface into two relaxed slabs, with the film still strained.", "shortest_distance_across_A": "The shortest distance between an atom of the substrate and one of the film.", "interface_dipole_eV": "How far joining raises the film's levels against the substrate's, from where a common vacuum level puts them."}, "search": ["the learned potential PET-MAD, with D3's dispersion, relaxed 32 placings of 2 pairs of endings, and has a work of separation of 3.66 J/m² for this one", "HfO₂ ends, before relaxing and in one cell of its face, in O, Hf at 1.0 Å, O at 2.1 Å, O at 2.6 Å", "TiB₂ ends, before relaxing and in one cell of its face, in Ti, B₂ at 1.6 Å"], "other_endings": [], "bonding": "shortest distance across 2.06 Å (Ti–O, the film's atom first); contacts within 1.17 times their covalent radii and 0.7 Å of both atoms' shortest: Ti–O 23.6 per nm² at 2.06–2.35 Å", "structure": {"cell_A": [[3.564, 3.564, 0.0], [-7.128, 3.564, 0.0], [0.0, 0.0, 44.8]], "symbols": "O Hf O O Hf O O Hf O O Hf O O Hf O O Hf O O Hf O O Hf O O Hf O O Hf O O Hf O O Hf O O Hf O O Hf O O Hf O O Hf O O Hf O O Hf O O Hf O O Hf O O Hf O B B Ti B B Ti B B Ti B B Ti B B Ti B B Ti B B Ti B B Ti B B Ti B B Ti B B Ti B B Ti B B Ti B B Ti B B Ti B B Ti B B Ti B B Ti B B Ti B B Ti", "substrate_atoms": 63, "positions_from_the_learned_potential_A": [[-1.81, 3.57, 7.27], [-1.8, 5.35, 8.21], [-3.59, 5.36, 9.14], [-1.8, 3.57, 9.88], [-3.59, 3.56, 10.85], [-3.57, 5.35, 11.85], [-1.78, 3.56, 12.45], [-1.78, 5.35, 13.46], [-3.56, 5.35, 14.5], [-1.78, 3.56, 15.0], [-3.56, 3.56, 16.04], [-3.56, 5.35, 17.07], [-1.78, 3.56, 17.57], [-1.78, 5.35, 18.61], [-3.56, 5.37, 19.72], [-1.78, 3.6, 20.15], [-3.57, 3.56, 21.18], [-3.56, 5.35, 22.3], [-1.9, 3.49, 22.69], [-1.81, 5.3, 23.59], [-3.86, 5.53, 25.0], [-5.37, 3.57, 7.27], [1.76, 1.79, 8.21], [-0.02, 1.79, 9.14], [-5.37, 3.57, 9.88], [3.54, 3.56, 10.85], [-0.0, 1.78, 11.85], [-5.34, 3.56, 12.45], [1.78, 1.78, 13.46], [0.0, 1.78, 14.5], [-5.35, 3.56, 15.0], [0.0, 0.0, 16.04], [0.0, 1.78, 17.07], [-5.35, 3.56, 17.57], [1.78, 1.78, 18.61], [-0.01, 1.79, 19.71], [-5.34, 3.58, 20.13], [0.01, 0.02, 21.15], [0.0, 1.85, 22.28], [-5.39, 3.6, 22.67], [1.74, 1.86, 23.62], [0.15, 1.29, 24.91], [1.76, 3.57, 7.27], [-1.8, 1.79, 8.21], [-0.02, 5.36, 9.14], [1.76, 3.57, 9.88], [-0.02, 3.56, 10.85], [-0.0, 5.35, 11.85], [1.78, 3.56, 12.45], [-1.78, 1.78, 13.46], [-0.0, 5.35, 14.5], [1.78, 3.56, 15.0], [0.0, 3.56, 16.04], [-0.0, 5.35, 17.07], [1.78, 3.56, 17.57], [-1.78, 1.78, 18.61], [-3.55, 1.81, 19.74], [1.77, 3.58, 20.13], [0.0, 3.59, 21.14], [-0.06, 5.3, 22.39], [1.84, 3.6, 22.65], [-1.69, 1.77, 23.74], [-4.82, 2.87, 25.19], [-4.8, 2.77, 37.53], [-6.46, 3.25, 37.53], [-2.42, 5.15, 36.0], [-4.8, 2.77, 34.36], [-6.45, 3.25, 34.36], [-2.42, 5.15, 32.75], [-4.8, 2.77, 31.13], [-6.45, 3.25, 31.13], [-2.41, 5.14, 29.53], [-4.79, 2.77, 28.0], [-6.46, 3.26, 27.95], [-2.43, 5.19, 26.44], [0.19, 1.34, 37.53], [-1.47, 1.82, 37.53], [2.57, 3.72, 36.0], [0.19, 1.34, 34.36], [-1.46, 1.82, 34.36], [2.57, 3.72, 32.75], [0.19, 1.34, 31.13], [-1.46, 1.82, 31.13], [2.56, 3.73, 29.52], [0.19, 1.35, 27.93], [-1.46, 1.83, 27.88], [2.62, 3.7, 26.31], [-4.08, 5.62, 37.53], [1.39, 2.53, 37.53], [-5.27, 4.43, 36.0], [-4.08, 5.62, 34.36], [1.39, 2.54, 34.36], [-5.27, 4.43, 32.75], [-4.08, 5.62, 31.13], [1.39, 2.54, 31.13], [-5.27, 4.44, 29.53], [-4.09, 5.63, 27.97], [1.38, 2.55, 27.9], [-5.24, 4.43, 26.4], [-1.95, 3.48, 37.53], [-3.6, 3.96, 37.53], [-3.13, 2.29, 36.0], [-1.94, 3.48, 34.36], [-3.6, 3.96, 34.36], [-3.13, 2.3, 32.75], [-1.94, 3.48, 31.13], [-3.6, 3.96, 31.13], [-3.12, 2.29, 29.52], [-1.94, 3.47, 27.9], [-3.6, 3.95, 27.94], [-3.2, 2.29, 26.32], [0.91, 4.19, 37.53], [-0.75, 4.67, 37.53], [-0.28, 3.01, 36.0], [0.91, 4.19, 34.36], [-0.75, 4.67, 34.36], [-0.28, 3.01, 32.75], [0.91, 4.19, 31.13], [-0.75, 4.68, 31.13], [-0.28, 3.01, 29.51], [0.91, 4.19, 27.89], [-0.74, 4.67, 27.9], [-0.27, 3.0, 26.24]], "relaxed_positions_A": [[-1.81, 3.57, 7.27], [-1.8, 5.35, 8.21], [-3.59, 5.36, 9.14], [-1.8, 3.57, 9.88], [-3.59, 3.56, 10.85], [-3.57, 5.35, 11.85], [-1.78, 3.56, 12.45], [-1.78, 5.35, 13.46], [-3.56, 5.35, 14.5], [-1.78, 3.56, 15.0], [-3.56, 3.56, 16.04], [-3.56, 5.35, 17.07], [-1.78, 3.56, 17.57], [-1.78, 5.35, 18.61], [-3.59, 5.1, 19.6], [-1.81, 3.44, 20.26], [-3.65, 3.58, 21.23], [-3.7, 5.46, 22.2], [-2.4, 3.43, 22.94], [-1.99, 5.34, 23.6], [-3.79, 5.46, 24.96], [-5.37, 3.57, 7.27], [1.76, 1.79, 8.21], [-0.02, 1.79, 9.14], [-5.37, 3.57, 9.88], [3.54, 3.56, 10.85], [-0.0, 1.78, 11.85], [-5.34, 3.56, 12.45], [1.78, 1.78, 13.46], [0.0, 1.78, 14.5], [-5.35, 3.56, 15.0], [0.0, 0.0, 16.04], [0.0, 1.78, 17.07], [-5.35, 3.56, 17.57], [1.78, 1.78, 18.61], [0.03, 1.83, 19.69], [-5.46, 3.44, 20.16], [0.01, 0.2, 21.29], [-0.03, 2.03, 22.32], [-5.51, 3.72, 22.77], [1.7, 2.07, 23.7], [0.23, 1.26, 24.96], [1.76, 3.57, 7.27], [-1.8, 1.79, 8.21], [-0.02, 5.36, 9.14], [1.76, 3.57, 9.88], [-0.02, 3.56, 10.85], [-0.0, 5.35, 11.85], [1.78, 3.56, 12.45], [-1.78, 1.78, 13.46], [0.0, 5.35, 14.5], [1.78, 3.56, 15.0], [0.0, 3.56, 16.04], [0.0, 5.35, 17.07], [1.78, 3.56, 17.57], [-1.78, 1.78, 18.61], [-3.56, 1.72, 19.63], [1.87, 3.56, 20.09], [0.07, 3.65, 21.07], [-0.51, 5.25, 22.15], [1.79, 3.83, 22.63], [-1.57, 1.89, 23.92], [-4.72, 2.72, 25.2], [-4.73, 2.69, 37.63], [-6.39, 3.17, 37.63], [-2.35, 5.07, 36.1], [-4.73, 2.7, 34.46], [-6.39, 3.18, 34.46], [-2.35, 5.07, 32.85], [-4.73, 2.7, 31.23], [-6.39, 3.18, 31.23], [-2.35, 5.07, 29.61], [-4.73, 2.69, 28.05], [-6.39, 3.18, 27.99], [-2.36, 5.09, 26.48], [0.26, 1.27, 37.63], [-1.4, 1.75, 37.63], [2.64, 3.65, 36.1], [0.26, 1.27, 34.46], [-1.4, 1.75, 34.46], [2.64, 3.65, 32.85], [0.26, 1.27, 31.23], [-1.4, 1.75, 31.23], [2.63, 3.65, 29.6], [0.26, 1.27, 27.99], [-1.39, 1.75, 27.97], [2.7, 3.66, 26.38], [-4.02, 5.54, 37.63], [1.45, 2.46, 37.63], [-5.2, 4.36, 36.1], [-4.02, 5.55, 34.46], [1.45, 2.46, 34.46], [-5.2, 4.36, 32.85], [-4.02, 5.55, 31.23], [1.45, 2.46, 31.23], [-5.2, 4.36, 29.62], [-4.03, 5.55, 28.01], [1.45, 2.47, 27.96], [-5.17, 4.35, 26.41], [-1.88, 3.41, 37.63], [-3.54, 3.89, 37.63], [-3.06, 2.22, 36.1], [-1.88, 3.41, 34.46], [-3.54, 3.89, 34.46], [-3.06, 2.22, 32.85], [-1.88, 3.41, 31.23], [-3.54, 3.89, 31.23], [-3.06, 2.22, 29.61], [-1.88, 3.4, 27.97], [-3.54, 3.88, 28.01], [-3.14, 2.24, 26.43], [0.97, 4.12, 37.63], [-0.69, 4.6, 37.63], [-0.21, 2.93, 36.1], [0.97, 4.12, 34.46], [-0.68, 4.6, 34.46], [-0.21, 2.94, 32.85], [0.97, 4.12, 31.23], [-0.68, 4.6, 31.23], [-0.21, 2.94, 29.6], [0.98, 4.12, 27.95], [-0.68, 4.6, 27.98], [-0.21, 2.91, 26.35]], "largest_force_eV_per_A": 0.038}, "notes_on_the_results": {"warnings": ["The joined cell has rearranged, moving an atom of O in HfO₂ by 1.5 Å, and another search could end elsewhere.", "The crystals have begun to react or mix, and the values include that. These atoms have lost at least half of their shortest bonds to their own crystal, and are bonded to the other: 1 O of HfO₂ (from Hf to Ti)."]}, "run_times": ["structure search with the learned potential PET-MAD and D3 (123 atoms): 183 s on 16 vCPUs (Intel Xeon).", "r²SCAN+rVV10 potentials and edges of a bulk crystal in our DFT code (6 atoms): 4 s on 16 vCPUs (AMD EPYC).", "HSE06 band edges of a bulk crystal in our DFT code (6 atoms): 7 s on 16 vCPUs (AMD EPYC).", "r²SCAN+rVV10 relaxation of a slab in our DFT code, 3 runs (60 to 123 atoms): 69 to 476 s each on 16 vCPUs (Intel Xeon).", "r²SCAN+rVV10 single point of a slab in our DFT code, 3 runs (60 to 123 atoms): 63 to 663 s each on 16 vCPUs (Intel Xeon)."]}